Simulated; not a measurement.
{"material": "Pm-3m BaSnO₃(110) on P6₁ In₂Se₃(10-10)", "family": "junctions of semiconductors and insulators", "design": {"substrate": "In2Se3", "film": "BaSnO3", "fit": 1}, "method": "One abrupt interface between two stoichiometric slabs in vacuum, at 0 K, with the film strained to the substrate. Indices are on the axes of each space group's standard setting. Each crystal was relaxed beforehand in r²SCAN+rVV10 in VASP. The learned potential PET-MAD ranked its faces and endings, and with D3 chose the arrangement, and but for magnetic metals and some other magnets set the film's thinning and inner displacements and each slab's far face, which DFT holds as they are. r²SCAN+rVV10 in our DFT code (PAW, 480 eV, dipole correction) relaxed up to 6 Å on each side of the interface, and the same atoms of each slab alone, for up to three pairs of endings. The values are those of the pair with the highest work of separation less the cost of its two cuts, which is the potential's less what the bare slabs gain in DFT. Band edges are those of the unstrained bulk crystals in HSE06, plus any spin–orbit shift from r²SCAN in VASP, lined up by the atoms' potentials in each slab's middle, and followed to the interface along any field there.", "check_against_measurements": {"summary": "The valence offsets were compared with published measurements on 103 pairs, whatever face was measured, and the conduction offsets on 40, many of them derived from measured gaps. They were 0.91 and 0.93 eV off (root mean square). Half of the valence offsets were within 0.38 eV, but 19 missed by over 1 eV, and the worst by 3.9 eV. Sorted afterwards, those with a face that is said to be made neutral by a partly filled plane, or with a warning of a field, did no better than predicting no change, and those with a gap of over 6 eV were about 1.2 eV off. The work and the dipole are unchecked. About a fifth of the library was added after this comparison: most of its magnets, ordered alloys and semimetals, every crystal of over 24 atoms, and those with Pr, Nd or a noble gas.", "properties": {"valence offset": {"bar": "missed, with a mean error in a change of 0.92 eV, against a bar of 0.35 and 1.76 for predicting no change", "least_change_taken_as_resolved": "0.95 eV"}, "conduction offset": {"bar": "missed, with a mean error in a change of 0.70 eV, against a bar of 0.35 and 1.42 for predicting no change", "least_change_taken_as_resolved": "0.95 eV"}}}, "warnings": ["Only those faces of In₂Se₃ that have small cells were tried, so it may have one of lower energy.", "Nothing tests how far the two crystals would react in time, or whether this interface could be grown. Other faces, endings or oxygen contents can give very different values."], "caution": "Some of these results are doubtful; see the notes after them.", "substrate": {"formula": "In2Se3", "space_group": "P6_1", "lattice_lengths_A": [7.203, 7.203, 19.316], "face": "(10-10)", "cells_in_the_ending": 1, "outer_planes_before_relaxing": "In₂Se₄, In₂Se₂ at 0.4 Å, Se₃ at 2.0 Å, In₄Se at 2.3 Å", "on_the_relaxed_bare_face": "each element's outermost atom lies at a depth of 0.0 Å for Se and 1.0 Å for In", "hse06_gap_eV": 1.86, "r2scan_rvv10_gap_without_spin_orbit_coupling_eV": 1.48, "spin_orbit_coupling_included": true, "bare_ionisation_energy_eV": 6.36, "bare_electron_affinity_eV": 4.5}, "film": {"formula": "BaSnO3", "space_group": "Pm-3m", "lattice_lengths_A": [4.123, 4.123, 4.123], "face": "(110)", "cells_in_the_ending": 1, "outer_planes_before_relaxing": "O, BaSnO at 1.5 Å, O₂ at 2.9 Å (the cut goes through a plane of O₂, and leaves it partly filled, with O)", "on_the_relaxed_bare_face": "each element's outermost atom lies at a depth of 0.0 Å for O, 1.0 Å for Ba and 1.3 Å for Sn", "note": "The lattice lengths are the unstrained crystal's, and the bare levels the strained film's.", "hse06_gap_eV": 2.58, "r2scan_rvv10_gap_without_spin_orbit_coupling_eV": 1.63, "spin_orbit_coupling_included": true, "bare_ionisation_energy_eV": 7.64, "bare_electron_affinity_eV": 5.06}, "fit": "6 cells of BaSnO₃(110) on 1 of In₂Se₃(10-10), with [1-11] along [1-210], in 139.1 Å² and 330 atoms; the film is strained by +0.9% and −4.4% in the plane and +1.2% along its normal", "values": {"valence_offset_eV": -1.78, "conduction_offset_eV": -1.07, "work_of_separation_J_per_m2": 0.71, "shortest_distance_across_A": 1.85, "interface_dipole_eV": -0.5, "alignment": "staggered (type II), with the lower conduction edge in BaSnO₃ and the higher valence edge in In₂Se₃"}, "standard_errors": {}, "definitions": {"valence_offset_eV": "The film's valence edge less the substrate's.", "conduction_offset_eV": "The film's conduction edge less the substrate's.", "work_of_separation_J_per_m2": "The energy to part the interface into two relaxed slabs, with the film still strained.", "shortest_distance_across_A": "The shortest distance between an atom of the substrate and one of the film.", "interface_dipole_eV": "How far joining raises the film's levels against the substrate's, from where a common vacuum level puts them."}, "search": ["the learned potential PET-MAD, with D3's dispersion, relaxed 64 placings of 2 pairs of endings, and has a work of separation of 0.93 J/m² for this one", "In₂Se₃ ends, before relaxing and in one cell of its face, in In₂Se₄, In₂Se₂ at 0.4 Å, Se₃ at 2.0 Å, In₄Se at 2.3 Å", "BaSnO₃ ends, before relaxing and in one cell of its face, in O, BaSnO at 1.5 Å, O₂ at 2.9 Å (the cut goes through a plane of O₂, and leaves it partly filled, with O)"], "other_endings": ["in the same DFT with In₂Se₃ ending in Se₂, In₂Se at 0.5 Å, In₂Se₂ at 2.3 Å, In₂Se₄ at 2.6 Å (the cut goes through a plane of Se₃, and leaves it partly filled, with Se₂), which ranks 0.10 J/m² behind: valence offset −1.78 eV, conduction offset −1.06 eV, dipole −0.05 eV and work of separation 0.63 J/m², with a bare ionisation energy of 5.92 eV for In₂Se₃ and O–In nearest across (its joined cell's furthest atom, of Ba, moved 1.86 Å; less sure, for a rearranged joined cell and the start of a reaction or of mixing)"], "bonding": "shortest distance across 1.85 Å (O–Se, the film's atom first); contacts within 1.17 times their covalent radii and 0.7 Å of both atoms' shortest: O–Se 0.7 per nm² at 1.85 Å, O–In 2.9 per nm² at 2.08–2.11 Å, Ba–Se 2.9 per nm² at 3.24–3.37 Å", "structure": {"cell_A": [[7.203, 0.0, 0.0], [0.0, 19.316, 0.0], [0.0, 0.0, 60.48]], "symbols": "Se Se Se In Se In In In Se Se Se Se Se In In In In Se Se Se Se Se In In In Se In Se Se Se Se Se Se In Se In In In Se Se Se Se Se In In In In Se Se Se Se Se In In In Se In Se Se Se Se Se Se In Se In In In Se Se Se Se Se In In In In Se Se Se Se Se In In In Se In Se Se Se Se Se Se In Se In In In Se Se Se Se Se In In In In Se Se Se Se Se In In In Se In Se Se Se O Ba Sn O O O Ba Sn O O O Ba Sn O O O Ba Sn O O O Ba Sn O O O Ba Sn O O O Ba Sn O O O Ba Sn O O O Ba Sn O O O Ba Sn O O O Ba Sn O O O Ba Sn O O O Ba Sn O O O Ba Sn O O O Ba Sn O O O Ba Sn O O O Ba Sn O O O Ba Sn O O O Ba Sn O O O Ba Sn O O O Ba Sn O O O Ba Sn O O O Ba Sn O O O Ba Sn O O O Ba Sn O O O Ba Sn O O O Ba Sn O O O Ba Sn O O O Ba Sn O O O Ba Sn O O O Ba Sn O O O Ba Sn O O O Ba Sn O O O Ba Sn O O O Ba Sn O O O Ba Sn O O O Ba Sn O O O Ba Sn O O O Ba Sn O O O Ba Sn O O O Ba Sn O O O Ba Sn O O", "substrate_atoms": 120, "positions_from_the_learned_potential_A": [[2.48, 18.68, 7.98], [4.63, 10.37, 7.84], [2.42, 6.29, 7.85], [2.98, 3.97, 8.5], [5.3, 15.63, 8.14], [4.66, 0.6, 8.58], [4.36, 12.81, 8.56], [2.75, 16.02, 8.67], [5.07, 2.86, 7.58], [2.02, 13.69, 7.98], [5.8, 6.84, 9.75], [1.23, 9.59, 9.93], [1.25, 2.77, 9.99], [1.19, 6.95, 10.01], [5.76, 9.68, 10.01], [1.43, 19.25, 10.38], [6.25, 16.29, 10.39], [6.12, 12.7, 10.51], [5.99, 19.05, 10.54], [1.54, 16.51, 10.96], [5.13, 3.63, 11.94], [2.16, 12.81, 12.12], [4.76, 6.54, 12.12], [2.56, 3.28, 12.23], [2.27, 10.16, 12.24], [2.17, 6.09, 12.27], [4.66, 13.39, 12.44], [4.6, 16.05, 12.38], [2.92, 0.42, 12.46], [4.71, 9.37, 12.44], [6.08, 18.99, 14.21], [0.73, 10.05, 14.32], [6.27, 6.39, 14.33], [6.08, 3.75, 14.35], [1.41, 15.77, 14.37], [1.29, 0.53, 14.45], [1.05, 12.89, 14.53], [6.03, 16.11, 14.6], [1.4, 3.17, 14.6], [5.69, 13.27, 14.77], [2.24, 6.83, 16.03], [4.87, 9.61, 16.22], [4.67, 2.9, 16.32], [4.79, 6.97, 16.39], [2.23, 9.67, 16.42], [4.98, 0.01, 16.56], [2.41, 16.63, 16.58], [2.53, 12.55, 16.65], [2.33, 19.27, 16.76], [4.96, 16.49, 16.94], [1.51, 3.61, 18.2], [5.8, 12.83, 18.37], [1.17, 6.45, 18.38], [6.15, 3.23, 18.45], [5.92, 10.19, 18.53], [5.79, 6.12, 18.6], [1.12, 13.41, 18.62], [0.93, 16.05, 18.64], [6.48, 0.39, 18.66], [1.12, 9.34, 18.76], [2.48, 18.99, 20.45], [4.33, 10.05, 20.56], [2.67, 6.39, 20.57], [2.48, 3.75, 20.59], [5.01, 15.77, 20.61], [4.89, 0.53, 20.69], [4.65, 12.89, 20.76], [2.43, 16.11, 20.83], [5.0, 3.17, 20.84], [2.09, 13.27, 21.01], [5.84, 6.83, 22.27], [1.27, 9.61, 22.45], [1.07, 2.9, 22.56], [1.19, 6.97, 22.63], [5.83, 9.67, 22.66], [1.38, 0.01, 22.8], [6.01, 16.63, 22.82], [6.14, 12.55, 22.89], [5.93, 19.27, 23.0], [1.36, 16.49, 23.18], [5.12, 3.61, 24.44], [2.2, 12.83, 24.61], [4.77, 6.45, 24.62], [2.55, 3.23, 24.69], [2.31, 10.19, 24.76], [2.19, 6.12, 24.84], [4.72, 13.41, 24.86], [4.53, 16.05, 24.88], [2.87, 0.39, 24.89], [4.73, 9.34, 25.0], [6.23, 18.92, 26.58], [0.56, 10.07, 26.66], [6.14, 6.42, 26.88], [6.12, 3.77, 26.82], [1.48, 15.7, 26.84], [1.38, 0.54, 26.98], [0.95, 12.84, 26.93], [6.11, 16.14, 27.03], [1.45, 3.19, 27.06], [5.62, 13.32, 27.27], [2.07, 6.96, 28.58], [4.42, 9.79, 28.63], [5.04, 2.81, 28.94], [4.66, 7.13, 28.92], [1.77, 9.66, 28.93], [5.22, 19.31, 28.96], [2.56, 16.58, 28.99], [2.02, 12.52, 29.28], [2.62, 19.2, 29.18], [5.1, 16.43, 29.43], [2.13, 3.57, 30.58], [4.83, 13.29, 31.15], [1.13, 5.93, 30.76], [7.0, 2.6, 30.67], [5.19, 10.63, 30.92], [5.71, 6.03, 30.98], [0.2, 13.37, 30.86], [0.94, 15.97, 31.04], [6.99, 0.02, 30.77], [0.37, 9.56, 31.12], [4.58, 9.51, 52.9], [6.77, 10.43, 51.89], [3.36, 10.37, 51.64], [1.83, 9.0, 51.83], [2.04, 11.26, 50.35], [4.42, 9.67, 50.08], [2.09, 8.82, 48.72], [0.91, 12.02, 48.76], [6.92, 10.4, 48.76], [4.51, 9.61, 47.28], [2.11, 11.22, 47.28], [6.91, 10.41, 45.8], [3.31, 10.41, 45.8], [2.11, 8.8, 45.8], [2.11, 11.22, 44.33], [4.51, 9.61, 44.33], [2.11, 8.8, 42.85], [0.91, 12.02, 42.85], [6.91, 10.41, 42.85], [4.51, 9.61, 41.38], [2.11, 11.22, 41.38], [6.91, 10.41, 39.9], [3.31, 10.41, 39.9], [2.11, 8.8, 39.9], [2.11, 11.22, 38.42], [4.51, 9.61, 38.42], [2.12, 8.8, 37.03], [0.93, 12.05, 36.98], [6.93, 10.42, 36.89], [4.51, 9.59, 35.53], [2.08, 11.29, 35.37], [6.92, 10.45, 34.13], [3.38, 10.38, 34.11], [2.01, 8.9, 34.1], [4.46, 9.65, 32.6], [6.98, 12.73, 52.9], [1.97, 13.65, 51.89], [5.76, 13.59, 51.64], [4.24, 12.22, 51.83], [4.44, 14.48, 50.35], [6.83, 12.89, 50.08], [4.49, 12.04, 48.72], [3.31, 15.24, 48.76], [2.12, 13.62, 48.76], [6.91, 12.83, 47.28], [4.51, 14.44, 47.28], [2.11, 13.63, 45.8], [5.71, 13.63, 45.8], [4.51, 12.02, 45.8], [4.51, 14.44, 44.33], [6.91, 12.83, 44.33], [4.51, 12.02, 42.85], [3.31, 15.24, 42.85], [2.11, 13.63, 42.85], [6.91, 12.83, 41.38], [4.51, 14.44, 41.38], [2.11, 13.63, 39.9], [5.71, 13.63, 39.9], [4.51, 12.02, 39.9], [4.51, 14.44, 38.42], [6.91, 12.83, 38.42], [4.55, 12.05, 37.01], [3.34, 15.25, 36.96], [2.17, 13.63, 36.89], [6.94, 12.95, 35.54], [4.55, 14.53, 35.33], [2.26, 13.65, 34.09], [5.85, 13.6, 33.95], [4.5, 12.07, 34.14], [0.2, 12.74, 32.85], [4.58, 19.17, 52.9], [6.77, 0.77, 51.89], [3.36, 0.71, 51.64], [1.83, 18.66, 51.83], [2.04, 1.61, 50.35], [4.42, 0.01, 50.08], [2.09, 18.48, 48.72], [0.91, 2.36, 48.76], [6.92, 0.75, 48.76], [4.51, 19.27, 47.28], [2.11, 1.56, 47.28], [6.91, 0.76, 45.8], [3.31, 0.76, 45.8], [2.11, 18.46, 45.8], [2.11, 1.56, 44.33], [4.51, 19.27, 44.33], [2.11, 18.46, 42.85], [0.91, 2.37, 42.85], [6.91, 0.76, 42.85], [4.51, 19.27, 41.38], [2.11, 1.56, 41.38], [6.91, 0.76, 39.9], [3.31, 0.76, 39.9], [2.11, 18.46, 39.9], [2.11, 1.56, 38.42], [4.51, 19.27, 38.42], [2.09, 18.47, 37.02], [0.89, 2.36, 36.96], [6.92, 0.73, 36.9], [4.4, 19.3, 35.6], [1.96, 1.58, 35.32], [6.71, 0.74, 33.96], [3.3, 0.71, 34.07], [1.81, 18.57, 33.9], [4.45, 19.17, 32.77], [2.18, 15.95, 52.9], [4.37, 16.87, 51.89], [0.96, 16.81, 51.64], [6.64, 15.44, 51.83], [6.84, 17.7, 50.35], [2.02, 16.11, 50.08], [6.89, 15.26, 48.72], [5.71, 18.46, 48.76], [4.52, 16.84, 48.76], [2.11, 16.05, 47.28], [6.91, 17.66, 47.28], [4.51, 16.85, 45.8], [0.91, 16.85, 45.8], [6.91, 15.24, 45.8], [6.91, 17.66, 44.33], [2.11, 16.05, 44.33], [6.91, 15.24, 42.85], [5.71, 18.46, 42.85], [4.51, 16.85, 42.85], [2.11, 16.05, 41.38], [6.91, 17.66, 41.38], [4.51, 16.85, 39.9], [0.91, 16.85, 39.9], [6.91, 15.24, 39.9], [6.91, 17.66, 38.42], [2.11, 16.05, 38.42], [6.88, 15.26, 37.03], [5.69, 18.46, 36.97], [4.49, 16.86, 36.94], [2.11, 16.03, 35.44], [6.75, 17.61, 35.38], [4.43, 16.89, 33.73], [0.89, 16.83, 34.08], [6.7, 15.44, 33.67], [2.03, 15.97, 32.53], [6.98, 3.08, 52.9], [1.97, 3.99, 51.89], [5.76, 3.93, 51.64], [4.24, 2.56, 51.83], [4.44, 4.83, 50.35], [6.83, 3.23, 50.08], [4.49, 2.38, 48.72], [3.31, 5.58, 48.76], [2.12, 3.97, 48.76], [6.91, 3.17, 47.28], [4.51, 4.78, 47.28], [2.11, 3.98, 45.8], [5.71, 3.98, 45.8], [4.51, 2.37, 45.8], [4.51, 4.78, 44.33], [6.91, 3.17, 44.33], [4.51, 2.37, 42.85], [3.31, 5.59, 42.85], [2.11, 3.98, 42.85], [6.91, 3.17, 41.38], [4.51, 4.78, 41.38], [2.11, 3.98, 39.9], [5.71, 3.98, 39.9], [4.51, 2.37, 39.9], [4.51, 4.78, 38.42], [6.91, 3.17, 38.42], [4.49, 2.37, 37.01], [3.3, 5.58, 36.96], [2.12, 3.95, 36.89], [6.82, 3.2, 35.56], [4.4, 4.89, 35.32], [1.98, 3.98, 33.95], [5.69, 3.95, 34.08], [4.25, 2.53, 34.01], [6.81, 3.08, 32.71], [2.18, 6.3, 52.9], [4.37, 7.21, 51.89], [0.96, 7.15, 51.64], [6.64, 5.78, 51.83], [6.84, 8.05, 50.35], [2.02, 6.45, 50.08], [6.89, 5.6, 48.72], [5.71, 8.8, 48.76], [4.52, 7.19, 48.76], [2.11, 6.39, 47.28], [6.91, 8.0, 47.28], [4.51, 7.2, 45.8], [0.91, 7.2, 45.8], [6.91, 5.59, 45.8], [6.91, 8.0, 44.33], [2.11, 6.39, 44.33], [6.91, 5.59, 42.85], [5.71, 8.8, 42.85], [4.51, 7.2, 42.85], [2.11, 6.39, 41.38], [6.91, 8.0, 41.38], [4.51, 7.2, 39.9], [0.91, 7.2, 39.9], [6.91, 5.59, 39.9], [6.91, 8.0, 38.42], [2.11, 6.39, 38.42], [6.9, 5.58, 37.01], [5.71, 8.79, 36.98], [4.51, 7.18, 36.92], [2.07, 6.4, 35.52], [6.82, 8.05, 35.35], [4.44, 7.22, 33.86], [0.93, 7.18, 34.08], [6.76, 5.68, 34.02], [2.01, 6.44, 32.59]], "relaxed_positions_A": [[2.48, 18.68, 7.98], [4.63, 10.37, 7.84], [2.42, 6.29, 7.85], [2.98, 3.97, 8.5], [5.3, 15.63, 8.14], [4.66, 0.6, 8.58], [4.36, 12.81, 8.56], [2.75, 16.02, 8.67], [5.07, 2.86, 7.58], [2.02, 13.69, 7.98], [5.8, 6.84, 9.75], [1.23, 9.59, 9.93], [1.25, 2.77, 9.99], [1.19, 6.95, 10.01], [5.76, 9.68, 10.01], [1.43, 19.25, 10.38], [6.25, 16.29, 10.39], [6.12, 12.7, 10.51], [5.99, 19.05, 10.54], [1.54, 16.51, 10.96], [5.13, 3.63, 11.94], [2.16, 12.81, 12.12], [4.76, 6.54, 12.12], [2.56, 3.28, 12.23], [2.27, 10.16, 12.24], [2.17, 6.09, 12.27], [4.66, 13.39, 12.44], [4.6, 16.05, 12.38], [2.92, 0.42, 12.46], [4.71, 9.37, 12.44], [6.08, 18.99, 14.21], [0.73, 10.05, 14.32], [6.27, 6.39, 14.33], [6.08, 3.75, 14.35], [1.41, 15.77, 14.37], [1.29, 0.53, 14.45], [1.05, 12.89, 14.53], [6.03, 16.11, 14.6], [1.4, 3.17, 14.6], [5.69, 13.27, 14.77], [2.24, 6.83, 16.03], [4.87, 9.61, 16.22], [4.67, 2.9, 16.32], [4.79, 6.97, 16.39], [2.23, 9.67, 16.42], [4.98, 0.01, 16.56], [2.41, 16.63, 16.58], [2.53, 12.55, 16.65], [2.33, 19.27, 16.76], [4.96, 16.49, 16.94], [1.51, 3.61, 18.2], [5.8, 12.83, 18.37], [1.17, 6.45, 18.38], [6.15, 3.23, 18.45], [5.92, 10.19, 18.53], [5.79, 6.12, 18.6], [1.12, 13.41, 18.62], [0.93, 16.05, 18.64], [6.48, 0.39, 18.66], [1.12, 9.34, 18.76], [2.48, 18.99, 20.45], [4.33, 10.05, 20.56], [2.67, 6.39, 20.57], [2.48, 3.75, 20.59], [5.01, 15.77, 20.61], [4.89, 0.53, 20.69], [4.65, 12.89, 20.76], [2.43, 16.11, 20.83], [5.0, 3.17, 20.84], [2.09, 13.27, 21.01], [5.84, 6.83, 22.27], [1.27, 9.61, 22.45], [1.07, 2.9, 22.56], [1.19, 6.97, 22.63], [5.83, 9.67, 22.66], [1.38, 0.01, 22.8], [6.01, 16.63, 22.82], [6.14, 12.55, 22.89], [5.93, 19.27, 23.0], [1.36, 16.49, 23.18], [5.12, 3.61, 24.44], [2.2, 12.83, 24.61], [4.77, 6.45, 24.62], [2.55, 3.23, 24.69], [2.31, 10.19, 24.76], [2.19, 6.12, 24.84], [4.72, 13.41, 24.86], [4.53, 16.05, 24.88], [2.87, 0.39, 24.89], [4.73, 9.34, 25.0], [6.21, 18.93, 26.6], [0.57, 10.03, 26.66], [6.15, 6.41, 26.88], [6.12, 3.76, 26.83], [1.47, 15.69, 26.85], [1.38, 0.52, 26.98], [0.94, 12.82, 26.93], [6.1, 16.13, 27.03], [1.46, 3.17, 27.08], [5.61, 13.29, 27.26], [2.06, 6.89, 28.57], [4.46, 9.7, 28.62], [5.04, 2.83, 28.95], [4.64, 7.05, 28.93], [1.81, 9.62, 28.92], [5.2, 19.32, 28.98], [2.57, 16.54, 29.01], [2.01, 12.47, 29.27], [2.61, 19.18, 29.19], [5.12, 16.4, 29.45], [2.15, 3.55, 30.63], [4.85, 13.15, 31.02], [1.14, 5.92, 30.78], [6.99, 2.6, 30.69], [5.26, 10.53, 30.91], [5.71, 5.99, 31.01], [0.2, 13.35, 30.86], [0.97, 15.95, 31.06], [6.98, 0.03, 30.8], [0.46, 9.47, 31.14], [4.55, 9.55, 52.94], [6.74, 10.46, 51.92], [3.34, 10.41, 51.67], [1.81, 9.03, 51.86], [2.01, 11.3, 50.38], [4.4, 9.71, 50.11], [2.07, 8.86, 48.75], [0.88, 12.06, 48.79], [6.9, 10.44, 48.79], [4.49, 9.65, 47.31], [2.09, 11.26, 47.31], [6.89, 10.45, 45.83], [3.29, 10.45, 45.83], [2.09, 8.84, 45.83], [2.09, 11.26, 44.36], [4.49, 9.65, 44.36], [2.09, 8.84, 42.88], [0.89, 12.06, 42.88], [6.89, 10.45, 42.88], [4.49, 9.65, 41.41], [2.09, 11.26, 41.41], [6.89, 10.45, 39.93], [3.29, 10.45, 39.93], [2.09, 8.84, 39.93], [2.09, 11.26, 38.45], [4.49, 9.65, 38.45], [2.1, 8.85, 37.01], [0.9, 12.08, 36.99], [6.89, 10.45, 36.95], [4.47, 9.62, 35.54], [2.07, 11.3, 35.45], [6.92, 10.47, 34.14], [3.36, 10.41, 34.07], [2.0, 8.91, 34.12], [4.57, 9.62, 32.65], [6.95, 12.77, 52.94], [1.94, 13.68, 51.92], [5.74, 13.63, 51.67], [4.21, 12.25, 51.86], [4.41, 14.52, 50.38], [6.8, 12.93, 50.11], [4.47, 12.08, 48.75], [3.28, 15.28, 48.79], [2.09, 13.66, 48.79], [6.89, 12.87, 47.31], [4.49, 14.47, 47.31], [2.09, 13.67, 45.83], [5.69, 13.67, 45.83], [4.49, 12.06, 45.83], [4.49, 14.47, 44.36], [6.89, 12.87, 44.36], [4.49, 12.06, 42.88], [3.29, 15.28, 42.88], [2.09, 13.67, 42.88], [6.89, 12.87, 41.41], [4.49, 14.47, 41.41], [2.09, 13.67, 39.93], [5.69, 13.67, 39.93], [4.49, 12.06, 39.93], [4.49, 14.47, 38.45], [6.89, 12.87, 38.45], [4.51, 12.09, 36.99], [3.31, 15.3, 36.96], [2.11, 13.68, 36.95], [6.91, 12.95, 35.55], [4.51, 14.54, 35.43], [2.23, 13.67, 34.11], [5.84, 13.6, 33.93], [4.47, 12.1, 34.14], [0.23, 12.72, 32.85], [4.55, 19.21, 52.94], [6.74, 0.81, 51.92], [3.34, 0.75, 51.67], [1.81, 18.69, 51.86], [2.01, 1.64, 50.38], [4.4, 0.05, 50.11], [2.07, 18.52, 48.75], [0.88, 2.4, 48.79], [6.9, 0.78, 48.79], [4.49, 19.3, 47.31], [2.09, 1.6, 47.31], [6.89, 0.79, 45.83], [3.29, 0.79, 45.83], [2.09, 18.5, 45.83], [2.09, 1.6, 44.36], [4.49, 19.3, 44.36], [2.09, 18.5, 42.88], [0.89, 2.4, 42.88], [6.89, 0.79, 42.88], [4.49, 19.3, 41.41], [2.09, 1.6, 41.41], [6.89, 0.79, 39.93], [3.29, 0.79, 39.93], [2.09, 18.5, 39.93], [2.09, 1.6, 38.45], [4.49, 19.3, 38.45], [2.07, 18.5, 37.0], [0.87, 2.39, 36.97], [6.89, 0.78, 36.97], [4.39, 19.37, 35.64], [1.98, 1.62, 35.39], [6.73, 0.76, 33.98], [3.32, 0.74, 34.07], [1.85, 18.64, 33.91], [4.53, 19.18, 32.83], [2.15, 15.99, 52.94], [4.34, 16.9, 51.92], [0.94, 16.84, 51.67], [6.61, 15.47, 51.86], [6.81, 17.74, 50.38], [2.0, 16.15, 50.11], [6.87, 15.3, 48.75], [5.68, 18.5, 48.79], [4.49, 16.88, 48.79], [2.09, 16.08, 47.31], [6.89, 17.69, 47.31], [4.49, 16.89, 45.83], [0.89, 16.89, 45.83], [6.89, 15.28, 45.83], [6.89, 17.69, 44.36], [2.09, 16.08, 44.36], [6.89, 15.28, 42.88], [5.69, 18.5, 42.88], [4.49, 16.89, 42.88], [2.09, 16.08, 41.41], [6.89, 17.69, 41.41], [4.49, 16.89, 39.93], [0.89, 16.89, 39.93], [6.89, 15.28, 39.93], [6.89, 17.69, 38.45], [2.09, 16.08, 38.45], [6.85, 15.29, 36.98], [5.67, 18.49, 36.98], [4.46, 16.91, 37.03], [2.09, 16.1, 35.44], [6.77, 17.67, 35.45], [4.43, 16.88, 33.71], [0.88, 16.89, 34.03], [6.7, 15.44, 33.75], [2.1, 15.92, 32.52], [6.95, 3.11, 52.94], [1.94, 4.03, 51.92], [5.74, 3.97, 51.67], [4.21, 2.6, 51.86], [4.41, 4.86, 50.38], [6.8, 3.27, 50.11], [4.47, 2.42, 48.75], [3.28, 5.62, 48.79], [2.09, 4.0, 48.79], [6.89, 3.21, 47.31], [4.49, 4.82, 47.31], [2.09, 4.01, 45.83], [5.69, 4.01, 45.83], [4.49, 2.4, 45.83], [4.49, 4.82, 44.36], [6.89, 3.21, 44.36], [4.49, 2.4, 42.88], [3.29, 5.62, 42.88], [2.09, 4.01, 42.88], [6.89, 3.21, 41.41], [4.49, 4.82, 41.41], [2.09, 4.01, 39.93], [5.69, 4.01, 39.93], [4.49, 2.4, 39.93], [4.49, 4.82, 38.45], [6.89, 3.21, 38.45], [4.46, 2.4, 37.01], [3.28, 5.62, 36.97], [2.08, 4.0, 36.96], [6.81, 3.23, 35.57], [4.4, 4.9, 35.37], [1.97, 3.99, 33.97], [5.69, 3.97, 34.08], [4.23, 2.56, 34.01], [6.83, 3.09, 32.73], [2.15, 6.33, 52.94], [4.34, 7.25, 51.92], [0.94, 7.19, 51.67], [6.61, 5.81, 51.86], [6.81, 8.08, 50.38], [2.0, 6.49, 50.11], [6.87, 5.64, 48.75], [5.68, 8.84, 48.79], [4.49, 7.22, 48.79], [2.09, 6.43, 47.31], [6.89, 8.04, 47.31], [4.49, 7.23, 45.83], [0.89, 7.23, 45.83], [6.89, 5.62, 45.83], [6.89, 8.04, 44.36], [2.09, 6.43, 44.36], [6.89, 5.62, 42.88], [5.69, 8.84, 42.88], [4.49, 7.23, 42.88], [2.09, 6.43, 41.41], [6.89, 8.04, 41.41], [4.49, 7.23, 39.93], [0.89, 7.23, 39.93], [6.89, 5.62, 39.93], [6.89, 8.04, 38.45], [2.09, 6.43, 38.45], [6.87, 5.63, 37.0], [5.68, 8.83, 36.99], [4.48, 7.21, 36.98], [2.05, 6.42, 35.53], [6.82, 8.06, 35.41], [4.41, 7.24, 33.87], [0.91, 7.2, 34.07], [6.73, 5.71, 34.05], [2.03, 6.4, 32.62]], "largest_force_eV_per_A": 0.062}, "notes_on_the_results": {"warnings": ["The slab of BaSnO₃ carries a field, by which its levels are put 0.16 eV lower at the interface than in its middle. The values are less sure for that.", "BaSnO₃'s bare levels, and so the dipole, are those of its partly filled plane, and may be far from a real surface's. So may the line-up, where the crystals hardly bond.", "The joined cell has next to no gap in r²SCAN, so the offsets depend on how the states there are filled."]}, "run_times": ["structure search with the learned potential PET-MAD and D3 (330 atoms): 1,769 s on 16 vCPUs (AMD EPYC).", "r²SCAN+rVV10 potentials and edges of a bulk crystal in our DFT code, 2 runs (5 to 30 atoms): 8 to 32 s each on 16 vCPUs (AMD EPYC).", "HSE06 band edges of a bulk crystal in our DFT code (30 atoms): 81 s on 60 vCPUs (Intel Xeon).", "HSE06 band edges of a bulk crystal in our DFT code (5 atoms): 6 s on 16 vCPUs (AMD EPYC).", "r²SCAN+rVV10 relaxation of a slab in our DFT code, 2 runs (330 atoms): 2,134 to 2,553 s each on 60 vCPUs (AMD EPYC, Intel Xeon).", "r²SCAN+rVV10 single point of a slab in our DFT code, 2 runs (330 atoms): 880 to 1,272 s each on 60 vCPUs (Intel Xeon).", "r²SCAN+rVV10 relaxation of a slab in our DFT code, 3 runs (120 to 210 atoms): 188 to 298 s each on 16 vCPUs (AMD EPYC).", "r²SCAN+rVV10 single point of a slab in our DFT code, 3 runs (120 to 210 atoms): 255 to 387 s each on 16 vCPUs (AMD EPYC, Intel Xeon)."]}